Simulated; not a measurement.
{"formula": "K2UO2S2", "space_group": "C2/m", "property": "effective masses", "method": {"name": "r²SCAN without spin–orbit coupling or phonons, as the bare bands' conductivity masses, averaged over each edge's carriers at 300 K", "program": "The DFT code and BoltzTraP2 26.3.1"}, "notes": ["A carrier's mass is the harmonic mean over directions.", "The distance to the next band is the least at one k-point, among the states within 0.1 eV of the edge.", "Values are capped at 50 mₑ. A heavier mass is only rough, and the interpolation's noise can make it far too light.", "In reality an actinide's 5f bands are much changed by spin–orbit coupling and by correlation, which are left out, so the figures for any edge that is made of them are only a rough guide.", "Coordinates of k are in the reciprocal axes of the conventional cell.", "The remaining notes are on the crystal's structure and ground state.", "The gap in r²SCAN is typically 20 to 30% too narrow, by our tests.", "With spin–orbit coupling a gap in r²SCAN is usually too narrow, so it needn't be nearer the real one than the gap without."], "caution": "Some of these results are doubtful; see the notes after them.", "values": {"electron_mass_mₑ": 9.1, "electron_masses_by_direction_mₑ": {"along b": 3.2, "at 12° from c": "over 50", "at 12° from the normal to the bc plane": "over 50"}, "electron_density_of_states_mass_mₑ": 27, "effective_density_of_conduction_states_at_300_K_per_cm3": 3.5e+21, "conduction_bottom_at": "zone-boundary point k = (0.5, 0.5, 0)", "distance_to_the_next_conduction_band_eV": 0.0, "hole_mass_mₑ": 5.2, "hole_masses_by_direction_mₑ": {"at 4° from c": 2.8, "along b": 7.0, "at 4° from the normal to the bc plane": 13}, "hole_density_of_states_mass_mₑ": 12, "effective_density_of_valence_states_at_300_K_per_cm3": 9.9e+20, "valence_top_at": "near k = (0, 0.33, 0)", "distance_to_the_next_valence_band_eV": 0.14}, "structure": {"cell": {"a": 12.578, "b": 4.069, "c": 7.336, "beta": 120.65}, "sites": [["K", "4i", 0.1798, 0, 0.7006], ["U", "2a", 0, 0, 0], ["O", "4i", 0.1618, 0, 0.0686], ["S", "4i", 0.4525, 0, 0.7225]], "relaxed_in": "r²SCAN", "starting_structure": "a guess, made by putting other elements into another crystal's structure, and relaxing or resizing it with learned potentials"}, "ground_state": {"method": "r²SCAN", "program": "dft", "energy_above_hull_meV_per_atom": 0, "magnetic_order": "none"}, "notes_on_the_results": {"notes": ["Electrons, whose edge lies at the zone-boundary point k = (0.5, 0.5, 0): 3.21 mₑ along b, 75 at 12° from c and 280 at 12° from the normal to the bc plane, with a harmonic mean of 9.13. Their density-of-states mass, with all bands and valleys, is 26.9 mₑ. At the edge's own wavevector, the next band lies 0.03 eV higher. Among the states within 0.1 eV of the edge, that vertical distance falls to zero.", "HSE06 puts the conduction bottom at zone-boundary point k = (0.5, 0.5, −0.5), so the electrons' masses may differ from these.", "HSE06 puts the valence top at zone-boundary point k = (0, 0, 0.5), so the holes' masses may differ from these."], "on_the_method": {"known_error": "We have no test on bands as narrow as its electrons' and holes', whose masses depend strongly on the functional, and whose real carriers often hop as small polarons."}}, "run_times": {"this_property": ["r²SCAN single point with band energies, 2 runs (7 atoms, 60 k-points): 9 s (bands at 2 k-points) and 16 s (bands at 88 k-points) on 4 vCPUs (Intel Xeon).", "r²SCAN single point with band energies, 4 runs (7 atoms, 60 k-points): from 5 s (bands at 275 k-points) to 11 s (bands at 320 k-points) on 16 vCPUs, summing to 29 s.", "BoltzTraP2, band interpolation and Boltzmann transport (7 atoms, 7 bands, 615 irreducible k-points): 12 s on 4 vCPUs (AMD EPYC).", "Together these used 10 vCPU-minutes."]}}